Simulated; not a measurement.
{"formula": "Sr11InP9", "space_group": "Iba2", "property": "Bader charges", "method": {"name": "r²SCAN+rVV10, with Bader's analysis of the density", "program": "our DFT code", "known_error": "In our tests on over 100 crystals, our DFT code's and VASP's mean charges of an element differed by 0.01 e in the median, and by about 0.3 e at most, in perchlorates, where our DFT code's match a calculation with all the electrons."}, "notes": ["Sites are numbered by element in the order of the structure's list, and are given only where an element's atoms differ by 0.05 e or more.", "A Bader charge is not an oxidation state: in a salt it's usually smaller, and in an alloy it also counts how the atoms share the space.", "Our own script averages the atoms' charges, and gives any maximum of the density on a bond between two like atoms of a non-metal or metalloid to those atoms.", "The remaining notes are on the crystal's structure and ground state.", "The gap in r²SCAN+rVV10 is typically 20 to 30% too narrow, by our tests."], "values": {"mean_charges_e": {"Sr": 1.39, "In": 0.58, "P": -1.76}, "charges_of_unlike_sites_e": {"P1": -2.02, "P2": -1.41, "P3": -1.78, "P4": -1.71, "P5": -2.01}, "mean_basin_volumes_Å3": {"Sr": 19.9, "In": 21.5, "P": 36.4}}, "structure": {"cell": {"a": 11.481, "b": 12.326, "c": 16.079}, "sites": [["Sr", "4a", 0, 0, 0], ["Sr", "8c", 0.0797, 0.2784, 0.0244], ["Sr", "8c", 0.0936, 0.2749, 0.3375], ["Sr", "8c", 0.1541, 0.182, 0.6789], ["Sr", "8c", 0.1829, 0.4474, 0.5523], ["Sr", "8c", 0.1863, 0.4461, 0.812], ["In", "4a", 0, 0, 0.283], ["P", "4b", 0, 0.5, 0.4302], ["P", "8c", 0.0281, 0.412, 0.1834], ["P", "8c", 0.1279, 0.1168, 0.1789], ["P", "8c", 0.1403, 0.1344, 0.8653], ["P", "8c", 0.1721, 0.1785, 0.499]], "relaxed_in": "r²SCAN+rVV10", "starting_structure": "a guess, made by putting other elements into another crystal's structure, and relaxing or resizing it with learned potentials"}, "ground_state": {"method": "r²SCAN+rVV10", "program": "our DFT code", "energy_above_hull_meV_per_atom": 0, "magnetic_order": "none"}, "run_times": {"this_property": ["Our DFT code, r²SCAN+rVV10 single point with Bader charges (42 atoms, 45 k-points): 60 s on 16 vCPUs (AMD EPYC)."]}}